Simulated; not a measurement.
{"property": "segregation of a dopant, solute or vacancy to a planar fault", "host": "NiAl", "host_structure": "B2", "fault": "antiphase boundary on (1 1 0), with a shift of 1/2[1 -1 1]", "guest": "Cr on a site of Ni", "series": ["Guests on sites of Ni at the antiphase boundary on (1 1 0), with a shift of 1/2[1 -1 1] in B2 NiAl"], "definition": "A segregation energy is that of the cell with the guest at a site, less that with it at the reference, 11.2 Å from the fault's middle. A negative one means that the fault binds the guest. As the clean fault relaxed, its two sides moved 0.8 Å sideways from the ideal structure's.", "method": "r²SCAN in our DFT code, with plane waves and PAW, in a fixed periodic cell of 144 sites, in which the faults lie 24 Å apart and the guest 8.1 Å from its images. The learned potential PET-MAD, which knows no charge, relaxed 15 starts, with the guest or its neighbours pushed off each site. r²SCAN relaxed every atom, from each ideal site, keeping each start's symmetry. The plane waves faded out smoothly about a cutoff of 480 eV, with Gaussian smearing of 0.2 eV, and energies are taken to zero width. It was relaxed on 3×3×1 k-points, and its energy is on 9×8×2. Our DFT code's search for lower electronic states ran on each final structure, on the coarser mesh, and included magnetic ones. PBEsol and RPBE repeated the main sites as single points on r²SCAN's structures, at 390 and 390 eV. The structures were scaled by 0.999 for PBEsol and 1.018 for RPBE, which brings the pure host to that functional's own volume. As one of a random few per cent, r²SCAN's single points were repeated in VASP 6.6.1, at 520 eV and from our DFT code's moments, on the coarser mesh and with our DFT code's change to the finer one added. There is no spin–orbit coupling, and no vibration or temperature. Neighbours are listed out to 3.03 Å, or to 1.22 times the nearest one's distance if that is more.", "known_errors": "These segregation energies haven't been checked against measurements. Wider or longer cells, or denser k-meshes, moved the energies of ten substitutional solutes in nonmagnetic elemental metals by 0.005 eV (5%) on average, and at most by 0.02. Larger cells weren't tried in compounds. A search with three times the starts and no symmetry changed one of 13 cases drawn at random, none of them an interstitial, by over 0.01 eV. That was Ni in TiN, by 0.06, which can leave its site in several directions. A metal's expansion is an estimate, corrected by the finer mesh's stress and a guessed stiffness, and can differ by 0.05 Å from its relaxed structure's.", "doubts": ["Some of these results are doubtful; see the notes after them."], "segregation_energy_on_the_site_nearest_the_fault's_middle_eV": {"r2SCAN": -0.136, "PBEsol": -0.115, "RPBE": -0.104, "r2SCAN in VASP": -0.146}, "agreement": "The methods agree on the sign. They span 0.042, or 34% of their mean size.", "sites": [{"height_ang": -1.04, "segregation_energy_eV": {"r2SCAN": -0.136, "PBEsol": -0.115, "RPBE": -0.104, "r2SCAN in VASP": -0.146}, "r2SCAN": {"without_the_guest": {"neighbours_ang": "2 Al at 2.468, 2 Al at 2.477, 2 Al at 2.484, 1 Al at 2.497, 2 Ni at 2.673, 4 Ni at 2.864", "bader_charge_e": -1.8}, "neighbours_ang": "2 Al at 2.539, 1 Al at 2.571, 2 Al at 2.596, 2 Ni at 2.601, 2 Al at 2.603, 2 Ni at 2.820, 1 Ni at 2.845, 1 Ni at 2.936", "move_off_the_site_ang": 0.11, "bader_charge_e": -0.32, "moment_muB": 3.05, "segregation_on_the_coarser_mesh_eV": -0.122}}, {"height_ang": -3.07, "segregation_energy_eV": {"r2SCAN": 0.029, "PBEsol": 0.024, "RPBE": 0.02, "r2SCAN in VASP": 0.029}, "r2SCAN": {"without_the_guest": {"neighbours_ang": "2 Al at 2.449, 6 Al at 2.480, 1 Ni at 2.835, 4 Ni at 2.864, 1 Ni at 2.874", "bader_charge_e": -2.0}, "neighbours_ang": "2 Al at 2.545, 4 Al at 2.553, 2 Al at 2.558, 1 Ni at 2.776, 1 Ni at 2.800, 1 Ni at 2.814, 2 Ni at 2.830, 1 Ni at 2.844", "move_off_the_site_ang": 0.03, "bader_charge_e": -0.38, "moment_muB": 2.89, "segregation_on_the_coarser_mesh_eV": 0.028}}, {"height_ang": -5.08, "segregation_energy_eV": {"r2SCAN": -0.037}, "r2SCAN": {"without_the_guest": {"neighbours_ang": "2 Al at 2.476, 6 Al at 2.484, 1 Ni at 2.835, 2 Ni at 2.864, 3 Ni at 2.874", "bader_charge_e": -1.92}, "neighbours_ang": "4 Al at 2.561, 2 Al at 2.565, 2 Al at 2.575, 1 Ni at 2.786, 1 Ni at 2.815, 4 Ni at 2.824", "move_off_the_site_ang": 0.01, "bader_charge_e": -0.32, "moment_muB": 2.94, "segregation_on_the_coarser_mesh_eV": -0.035}}, {"height_ang": -9.14, "segregation_energy_eV": {"r2SCAN": 0.005}, "r2SCAN": {"without_the_guest": {"neighbours_ang": "8 Al at 2.481, 1 Ni at 2.856, 5 Ni at 2.864", "bader_charge_e": -1.93}, "neighbours_ang": "4 Al at 2.559, 4 Al at 2.567, 2 Ni at 2.807, 2 Ni at 2.812, 2 Ni at 2.829", "move_off_the_site_ang": 0.0, "bader_charge_e": -0.33, "moment_muB": 2.94, "segregation_on_the_coarser_mesh_eV": 0.005}}, {"height_ang": -11.16, "role": "the reference", "stands_at_eV": 0.0, "r2SCAN": {"without_the_guest": {"neighbours_ang": "8 Al at 2.480, 6 Ni at 2.864", "bader_charge_e": -1.94}, "neighbours_ang": "4 Al at 2.560, 4 Al at 2.567, 4 Ni at 2.812, 2 Ni at 2.827", "move_off_the_site_ang": 0.0, "bader_charge_e": -0.34, "moment_muB": 2.94}}], "relaxation_volume_at_the_reference_from_the_cell's_pressure_r2SCAN_ang3": 5.5, "clean_fault_r2SCAN": {"energy_mJ_per_m2": 550, "expansion_along_the_normal_ang": 0.09, "volume_for_each_site_ang3": 11.79}, "perfect_crystal_r2SCAN": {"space_group": "Pm-3m (221)", "unstrained_cell_to_which_the_indices_refer": {"a_ang": 2.864, "b_ang": 2.864, "c_ang": 2.864, "alpha": 90.0, "beta": 90.0, "gamma": 90.0}, "bulk_modulus_at_fixed_shape_and_sites_GPa": 176}, "structures_r2SCAN": {"about": "The atoms are those nearest the guest, in Å from it, with z along the fault's normal.", "cell_ang": [[0.0, 8.1, 0.0], [-8.592, 0.0, 0.0], [-1.432, -2.842, 24.389]], "at_a_height_of_-1.04_ang": ["Cr 0.000 0.000 0.000", "Al 1.506 -2.041 -0.123", "Al -1.505 -2.041 -0.122", "Al 0.002 1.409 2.150", "Al -1.463 0.069 -2.144", "Al 1.465 0.068 -2.143", "Ni 1.433 -0.690 2.057", "Ni -1.431 -0.691 2.059", "Al 1.453 2.158 -0.105", "Al -1.452 2.159 -0.105", "Ni -2.816 0.071 -0.081", "Ni 2.819 0.070 -0.080", "Ni -0.001 -1.945 -2.076", "Ni 0.001 2.072 -2.081", "Al 0.002 -2.687 2.077", "Al -2.840 1.338 2.089", "Al 2.845 1.338 2.089", "Ni 0.002 -3.971 -0.083", "Ni -2.878 -1.960 -2.125", "Ni 2.881 -1.960 -2.125", "Al 0.002 -0.673 4.065", "Ni 2.870 2.098 -2.105", "Ni -2.870 2.099 -2.105", "Ni 0.000 0.094 -4.136", "Ni -1.447 3.413 2.054", "Ni 1.451 3.414 2.053", "Al -2.887 -2.708 2.099", "Al 2.891 -2.708 2.098", "Ni -1.438 1.354 4.098", "Ni 1.443 1.355 4.099"], "at_the_reference": ["Cr 0.000 0.000 0.000", "Al 1.483 -2.086 0.001", "Al -1.483 -2.085 0.001", "Al 1.482 2.088 0.000", "Al -1.482 2.088 0.000", "Al 1.478 0.000 2.098", "Al -1.479 0.000 2.097", "Al 1.480 0.004 -2.098", "Al -1.479 0.004 -2.098", "Ni 0.000 -1.983 -1.991", "Ni 0.000 1.984 1.991", "Ni 0.000 -1.989 1.991", "Ni 0.000 1.989 -1.990", "Ni 2.827 0.001 0.003", "Ni -2.828 0.001 0.001", "Ni 0.000 -4.049 0.002", "Ni 2.876 2.029 2.042", "Ni -2.877 -2.027 -2.043", "Ni 2.878 -2.027 -2.044", "Ni -2.878 2.029 2.042", "Ni -2.877 -2.032 2.043", "Ni 2.878 -2.033 2.043", "Ni 2.878 2.034 -2.044", "Ni -2.878 2.035 -2.044", "Ni -0.001 0.007 4.079", "Ni 0.001 0.007 -4.084"]}, "notes_on_the_results": {"doubts": ["In PBEsol the largest moments at the main sites are 2.11, 2.29 and 2.1 μB, unlike r²SCAN's, so its energies are of another magnetic state."]}, "run_times": ["r²SCAN relaxation of the perfect crystal, in our DFT code (2 atoms): 16 s on 8 vCPUs (AMD EPYC).", "a search of a boundary's structures on the learned potential PET-MAD (24 atoms): 40 s on 16 vCPUs (AMD EPYC).", "r²SCAN relaxation of a fault, with single points of it and of the perfect crystal, in our DFT code (24 atoms): 543 s on 16 vCPUs (AMD EPYC).", "a search of a guest's sites and forms on the learned potential PET-MAD (144 atoms): 35 s on 16 vCPUs (Intel Xeon).", "r²SCAN runs of the wide cell without a guest, in our DFT code, 2 runs (144 atoms): 282 to 497 s each on 16 vCPUs (AMD EPYC).", "r²SCAN relaxation and single point of a guest at one site, in our DFT code, 5 runs (144 atoms): 61 to 68 s each on one H200.", "PBEsol search for the perfect crystal's volume, in our DFT code (2 atoms): 5 s on 8 vCPUs (AMD EPYC).", "PBEsol single points on r²SCAN's structures, in our DFT code, 3 runs (144 atoms): 734 to 865 s each on 32 vCPUs (AMD EPYC, Intel Xeon).", "RPBE search for the perfect crystal's volume, in our DFT code (2 atoms): 7 s on 8 vCPUs (AMD EPYC).", "RPBE single points on r²SCAN's structures, in our DFT code, 3 runs (144 atoms): 646 to 844 s each on 32 vCPUs (AMD EPYC, Intel Xeon)."]}